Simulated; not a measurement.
{"material": "P4/nmm CaHI(001) on I23 Bi₁₂SiO₂₀(110)", "family": "junctions of semiconductors and insulators", "design": {"substrate": "Bi12SiO20", "film": "CaHI", "fit": 1}, "method": "One abrupt interface between two stoichiometric slabs in vacuum, at 0 K, with the film strained to the substrate. Indices are on the axes of each space group's standard setting. Each crystal was relaxed beforehand in r²SCAN+rVV10 in VASP. The learned potential PET-MAD ranked its faces and endings, and with D3 chose the arrangement, and but for magnetic metals and some other magnets set the film's thinning and inner displacements and each slab's far face, which DFT holds as they are. r²SCAN+rVV10 in our DFT code (PAW, 480 eV, dipole correction) relaxed up to 6 Å on each side of the interface, and the same atoms of each slab alone, for up to three pairs of endings. The values are those of the pair with the highest work of separation less the cost of its two cuts, which is the potential's less what the bare slabs gain in DFT. Band edges are those of the unstrained bulk crystals in HSE06, plus any spin–orbit shift, lined up by the atoms' potentials in each slab's middle, and followed to the interface along any field there. The spin–orbit shifts of Bi₁₂SiO₂₀ are HSE06's own, on that build. They're how far the whole zone's edges move, against the mean potential, when the coupling is turned on. The spin–orbit shifts of CaHI are from r²SCAN in VASP.", "check_against_measurements": {"summary": "The valence offsets were compared with published measurements on 103 pairs, whatever face was measured, and the conduction offsets on 40, many of them derived from measured gaps. They were 0.91 and 0.93 eV off (root mean square). Half of the valence offsets were within 0.38 eV, but 19 missed by over 1 eV, and the worst by 3.9 eV. Sorted afterwards, those with a face that is said to be made neutral by a partly filled plane, or with a warning of a field, did no better than predicting no change, and those with a gap of over 6 eV were about 1.2 eV off. The work and the dipole are unchecked. About a fifth of the library was added after this comparison: most of its magnets, ordered alloys and semimetals, every crystal of over 24 atoms, and those with Pr, Nd or a noble gas.", "properties": {"valence offset": {"bar": "missed, with a mean error in a change of 0.92 eV, against a bar of 0.35 and 1.76 for predicting no change", "least_change_taken_as_resolved": "0.95 eV"}, "conduction offset": {"bar": "missed, with a mean error in a change of 0.70 eV, against a bar of 0.35 and 1.42 for predicting no change", "least_change_taken_as_resolved": "0.95 eV"}}}, "warnings": ["Only those faces of Bi₁₂SiO₂₀ that have small cells were tried, so it may have one of lower energy.", "Nothing tests how far the two crystals would react in time, or whether this interface could be grown. Other faces, endings or oxygen contents can give very different values."], "caution": "Some of these results are doubtful; see the notes after them.", "substrate": {"formula": "Bi12SiO20", "space_group": "I23", "lattice_lengths_A": [10.07, 10.07, 10.07], "face": "(110)", "cells_in_the_ending": 1, "outer_planes_before_relaxing": "Bi, O₄ at 0.9 Å, Bi₂ at 1.3 Å, O₂ at 1.9 Å (the cut goes through a plane of Bi₂, and leaves it partly filled, with Bi)", "on_the_relaxed_bare_face": "each element's outermost atom lies at a depth of 0.0 Å for Bi, 0.3 Å for O and 3.3 Å for Si", "hse06_gap_eV": 3.2, "r2scan_rvv10_gap_without_spin_orbit_coupling_eV": 2.82, "spin_orbit_coupling_included": true, "bare_ionisation_energy_eV": 6.2, "bare_electron_affinity_eV": 3.0}, "film": {"formula": "CaHI", "space_group": "P4/nmm", "lattice_lengths_A": [4.012, 4.012, 8.758], "face": "(001)", "cells_in_the_ending": 1, "outer_planes_before_relaxing": "I, Ca at 1.6 Å, H₂ at 2.8 Å", "on_the_relaxed_bare_face": "each element's outermost atom lies at a depth of 0.0 Å for I, 1.6 Å for Ca and 2.8 Å for H", "note": "The lattice lengths are the unstrained crystal's, and the bare levels the strained film's.", "hse06_gap_eV": 3.91, "r2scan_rvv10_gap_without_spin_orbit_coupling_eV": 3.6, "spin_orbit_coupling_included": true, "bare_ionisation_energy_eV": 6.64, "bare_electron_affinity_eV": 2.72}, "fit": "9 cells of CaHI(001) on 2 of Bi₁₂SiO₂₀(110), with [120] along [1-1-1], in 143.4 Å² and 360 atoms; the film is strained by +2.5% and −3.4% in the plane and +1.0% along its normal", "values": {"valence_offset_eV": -0.4, "conduction_offset_eV": 0.31, "work_of_separation_J_per_m2": 0.19, "shortest_distance_across_A": 3.46, "interface_dipole_eV": 0.04, "alignment": "straddling (type I), with the lower conduction edge in Bi₁₂SiO₂₀ and the higher valence edge in Bi₁₂SiO₂₀"}, "standard_errors": {}, "definitions": {"valence_offset_eV": "The film's valence edge less the substrate's.", "conduction_offset_eV": "The film's conduction edge less the substrate's.", "work_of_separation_J_per_m2": "The energy to part the interface into two relaxed slabs, with the film still strained.", "shortest_distance_across_A": "The shortest distance between an atom of the substrate and one of the film.", "interface_dipole_eV": "How far joining raises the film's levels against the substrate's, from where a common vacuum level puts them."}, "search": ["the learned potential PET-MAD, with D3's dispersion, relaxed 32 placings, and has a work of separation of 0.20 J/m² for this one", "Bi₁₂SiO₂₀ ends, before relaxing and in one cell of its face, in Bi, O₄ at 0.9 Å, Bi₂ at 1.3 Å, O₂ at 1.9 Å (the cut goes through a plane of Bi₂, and leaves it partly filled, with Bi)", "CaHI ends, before relaxing and in one cell of its face, in I, Ca at 1.6 Å, H₂ at 2.8 Å"], "other_endings": [], "bonding": "shortest distance across 3.46 Å (I–Bi, the film's atom first); contacts within 1.17 times their covalent radii and 0.7 Å of both atoms' shortest: none", "structure": {"cell_A": [[8.721, 0.0, 0.0], [2.907, 16.444, 0.0], [0.0, 0.0, 60.48]], "symbols": "Bi O O O O Bi Bi O O O Bi Bi Bi O Si O O O O O Bi Bi Bi O O O Bi Bi O O O O Bi Bi O O O O Bi Bi O O O Bi Bi Bi O Si O O O O O Bi Bi Bi O O O Bi Bi O O O O Bi Bi O O O O Bi Bi O O O Bi Bi Bi O Si O O O O O Bi Bi Bi O O O Bi Bi O O O O Bi Bi O O O O Bi Bi O O O Bi Bi Bi O Si O O O O O Bi Bi Bi O O O Bi Bi O O O O Bi Bi O O O O Bi Bi O O O Bi Bi Bi O Si O O O O O Bi Bi Bi O O O Bi Bi O O O O Bi Bi O O O O Bi Bi O O O Bi Bi Bi O Si O O O O O Bi Bi Bi O O O Bi Bi O O O O Bi I Ca H H Ca I I Ca H H Ca I I Ca H H Ca I I Ca H H Ca I I Ca H H Ca I I Ca H H Ca I I Ca H H Ca I I Ca H H Ca I I Ca H H Ca I I Ca H H Ca I I Ca H H Ca I I Ca H H Ca I I Ca H H Ca I I Ca H H Ca I I Ca H H Ca I I Ca H H Ca I I Ca H H Ca I I Ca H H Ca I I Ca H H Ca I I Ca H H Ca I I Ca H H Ca I I Ca H H Ca I I Ca H H Ca I I Ca H H Ca I I Ca H H Ca I I Ca H H Ca I I Ca H H Ca I", "substrate_atoms": 198, "positions_from_the_learned_potential_A": [[3.47, 3.19, 6.73], [1.59, 1.89, 7.02], [2.06, 4.57, 7.33], [1.92, 7.92, 7.41], [7.67, 3.58, 7.54], [2.67, 0.12, 7.88], [6.58, 5.4, 7.92], [4.86, 4.26, 8.07], [3.65, 1.93, 8.52], [5.26, 7.29, 8.79], [0.71, 3.27, 8.53], [2.71, 6.47, 8.65], [5.87, 1.79, 9.01], [9.35, 5.91, 9.17], [11.61, 16.38, 10.04], [8.2, 16.44, 10.11], [6.92, 5.02, 10.01], [1.66, 0.06, 9.94], [8.1, 1.47, 10.05], [5.29, 2.65, 10.88], [8.62, 6.06, 11.1], [5.06, 4.82, 11.18], [2.81, 2.0, 11.41], [5.4, 7.44, 11.46], [9.33, 4.08, 11.68], [2.28, 6.17, 11.92], [2.86, 8.16, 12.22], [7.97, 2.69, 12.43], [3.64, 0.46, 12.57], [6.44, 4.75, 12.76], [3.53, 3.5, 12.81], [1.15, 1.62, 12.86], [6.73, 7.75, 13.57], [2.15, 4.82, 13.66], [4.05, 5.73, 14.36], [7.94, 0.39, 14.42], [8.14, 3.54, 14.47], [2.13, 7.7, 14.66], [5.69, 4.3, 14.8], [3.83, 1.31, 15.01], [2.13, 0.14, 15.33], [6.55, 6.06, 15.52], [2.36, 3.33, 15.83], [3.83, 7.39, 15.83], [8.68, 2.27, 16.03], [8.68, 6.02, 16.15], [6.55, 1.7, 16.31], [2.91, 4.11, 17.18], [8.19, 4.11, 17.18], [4.05, 0.87, 17.18], [4.56, 4.11, 17.18], [2.36, 5.67, 17.18], [8.14, 6.74, 18.04], [5.69, 1.96, 18.2], [2.15, 0.71, 18.32], [5.69, 6.07, 18.52], [2.36, 3.33, 18.52], [3.53, 8.19, 18.83], [8.14, 2.05, 19.02], [8.68, 4.04, 19.34], [2.15, 6.8, 19.55], [6.55, 4.57, 19.69], [3.53, 0.64, 19.88], [6.44, 7.62, 19.93], [4.05, 5.73, 19.99], [3.83, 3.64, 20.69], [7.97, 0.71, 20.78], [1.15, 1.62, 21.49], [2.13, 4.5, 21.54], [2.33, 7.65, 21.59], [7.94, 3.58, 21.78], [2.78, 0.19, 21.92], [6.73, 5.42, 22.13], [5.05, 4.21, 22.43], [3.64, 1.94, 22.67], [5.2, 7.54, 22.89], [0.95, 3.31, 22.94], [2.87, 6.38, 23.18], [5.75, 1.94, 23.24], [9.45, 5.88, 23.44], [11.58, 16.4, 24.3], [2.42, 8.2, 24.35], [6.95, 4.99, 24.25], [4.5, 16.34, 24.3], [8.23, 1.58, 24.39], [5.38, 2.57, 25.18], [8.46, 6.12, 25.31], [5.23, 4.7, 25.75], [2.88, 1.75, 25.82], [5.12, 7.41, 25.57], [9.33, 4.04, 25.76], [2.4, 6.01, 26.18], [2.9, 8.0, 26.43], [7.98, 2.52, 26.47], [3.72, 0.19, 26.82], [6.88, 4.41, 26.98], [3.65, 3.46, 27.04], [1.28, 2.12, 27.31], [1.86, 4.37, 27.54], [9.28, 11.42, 6.73], [7.41, 10.11, 7.02], [7.87, 12.79, 7.33], [7.73, 16.15, 7.41], [4.76, 11.8, 7.54], [8.48, 8.34, 7.88], [3.68, 13.62, 7.92], [10.67, 12.48, 8.07], [9.46, 10.15, 8.52], [11.08, 15.51, 8.79], [6.52, 11.5, 8.53], [8.53, 14.69, 8.65], [2.96, 10.01, 9.01], [6.45, 14.14, 9.17], [5.8, 8.16, 10.04], [2.39, 8.22, 10.11], [4.01, 13.24, 10.01], [7.47, 8.29, 9.94], [5.19, 9.69, 10.05], [2.38, 10.87, 10.88], [5.72, 14.28, 11.1], [10.87, 13.04, 11.18], [8.62, 10.22, 11.41], [11.21, 15.66, 11.46], [6.43, 12.3, 11.68], [8.09, 14.39, 11.92], [8.68, 16.38, 12.22], [5.06, 10.91, 12.43], [9.45, 8.68, 12.57], [3.53, 12.97, 12.76], [9.35, 11.73, 12.81], [6.96, 9.84, 12.86], [3.83, 15.97, 13.57], [7.97, 13.04, 13.66], [9.87, 13.96, 14.36], [5.03, 8.61, 14.42], [5.24, 11.77, 14.47], [7.94, 15.92, 14.66], [2.78, 12.52, 14.8], [9.64, 9.53, 15.01], [7.94, 8.36, 15.33], [3.64, 14.28, 15.52], [8.17, 11.56, 15.83], [9.64, 15.61, 15.83], [5.77, 10.49, 16.03], [5.77, 14.24, 16.15], [3.64, 9.92, 16.31], [8.72, 12.33, 17.18], [5.28, 12.33, 17.18], [9.87, 9.09, 17.18], [10.37, 12.33, 17.18], [8.17, 13.89, 17.18], [5.24, 14.96, 18.04], [2.78, 10.19, 18.2], [7.97, 8.94, 18.32], [2.78, 14.29, 18.52], [8.17, 11.56, 18.52], [9.35, 16.41, 18.83], [5.24, 10.27, 19.02], [5.77, 12.27, 19.34], [7.97, 15.02, 19.55], [3.64, 12.79, 19.69], [9.35, 8.86, 19.88], [3.53, 15.84, 19.93], [9.87, 13.96, 19.99], [9.64, 11.86, 20.69], [5.06, 8.93, 20.78], [6.96, 9.84, 21.49], [7.94, 12.72, 21.54], [8.14, 15.88, 21.59], [5.03, 11.81, 21.78], [8.6, 8.41, 21.92], [3.83, 13.64, 22.13], [10.86, 12.43, 22.42], [9.45, 10.16, 22.68], [11.03, 15.77, 22.89], [6.76, 11.52, 22.94], [8.67, 14.6, 23.18], [2.82, 10.16, 23.26], [6.53, 14.12, 23.44], [5.76, 8.18, 24.3], [8.25, 16.44, 24.33], [4.03, 13.23, 24.25], [7.4, 8.09, 24.29], [5.33, 9.79, 24.38], [2.43, 10.8, 25.19], [5.54, 14.36, 25.3], [2.3, 12.93, 25.75], [8.66, 9.98, 25.87], [10.94, 15.63, 25.58], [6.38, 12.27, 25.74], [8.22, 14.23, 26.14], [8.72, 16.22, 26.41], [5.03, 10.76, 26.47], [9.54, 8.44, 26.88], [3.93, 12.64, 27.0], [9.41, 11.71, 27.03], [7.04, 10.4, 27.38], [7.62, 12.63, 27.53], [8.38, 5.76, 53.75], [0.63, 3.02, 52.14], [7.57, 3.93, 50.92], [1.44, 4.85, 50.92], [8.38, 5.76, 49.71], [0.63, 3.02, 48.11], [8.38, 5.76, 44.91], [0.63, 3.02, 43.31], [7.57, 3.93, 42.08], [1.44, 4.84, 42.09], [8.38, 5.76, 40.86], [0.63, 3.02, 39.26], [8.38, 5.76, 36.06], [0.61, 3.02, 34.47], [7.54, 3.94, 33.28], [1.43, 4.86, 33.26], [8.35, 5.78, 32.06], [0.58, 3.01, 30.58], [10.0, 9.42, 53.75], [2.24, 6.67, 52.14], [9.19, 7.59, 50.92], [3.05, 8.5, 50.92], [10.0, 9.41, 49.71], [2.24, 6.67, 48.11], [9.99, 9.41, 44.91], [2.24, 6.67, 43.31], [9.19, 7.59, 42.08], [3.05, 8.5, 42.09], [10.0, 9.41, 40.86], [2.24, 6.67, 39.26], [9.99, 9.41, 36.06], [2.24, 6.67, 34.49], [9.19, 7.58, 33.27], [3.06, 8.5, 33.26], [10.0, 9.4, 32.07], [2.25, 6.69, 30.44], [4.83, 7.59, 53.75], [5.8, 4.85, 52.14], [4.02, 5.76, 50.92], [6.6, 6.67, 50.92], [4.83, 7.58, 49.71], [5.8, 4.84, 48.11], [4.83, 7.58, 44.91], [5.8, 4.84, 43.31], [4.02, 5.76, 42.08], [6.61, 6.67, 42.09], [4.83, 7.58, 40.86], [5.8, 4.84, 39.26], [4.83, 7.58, 36.06], [5.79, 4.85, 34.5], [4.02, 5.77, 33.27], [6.6, 6.68, 33.28], [4.85, 7.59, 32.03], [5.78, 4.85, 30.42], [2.89, 13.07, 53.75], [3.86, 10.33, 52.14], [2.08, 11.24, 50.92], [4.67, 12.15, 50.92], [2.89, 13.07, 49.71], [3.86, 10.32, 48.11], [2.89, 13.07, 44.91], [3.86, 10.33, 43.31], [2.08, 11.24, 42.08], [4.67, 12.15, 42.09], [2.89, 13.07, 40.86], [3.86, 10.32, 39.26], [2.89, 13.07, 36.06], [3.86, 10.32, 34.5], [2.1, 11.23, 33.28], [4.67, 12.15, 33.27], [2.92, 13.08, 32.08], [3.86, 10.33, 30.4], [6.44, 11.24, 53.75], [7.41, 8.5, 52.14], [5.64, 9.42, 50.92], [8.22, 10.33, 50.92], [6.44, 11.24, 49.71], [7.41, 8.5, 48.11], [6.44, 11.24, 44.91], [7.41, 8.5, 43.31], [5.63, 9.41, 42.08], [8.22, 10.32, 42.09], [6.44, 11.24, 40.86], [7.41, 8.5, 39.26], [6.44, 11.24, 36.06], [7.41, 8.5, 34.49], [5.63, 9.41, 33.27], [8.21, 10.32, 33.28], [6.43, 11.22, 32.06], [7.43, 8.51, 30.43], [1.6, 0.28, 53.75], [5.47, 13.98, 52.14], [3.7, 14.9, 50.92], [6.28, 15.81, 50.92], [1.6, 0.28, 49.71], [5.47, 13.98, 48.11], [1.6, 0.28, 44.91], [5.47, 13.98, 43.31], [3.7, 14.9, 42.08], [6.28, 15.8, 42.09], [1.6, 0.28, 40.86], [5.47, 13.98, 39.26], [1.6, 0.28, 36.06], [5.48, 13.98, 34.5], [3.7, 14.9, 33.27], [6.28, 15.82, 33.28], [1.6, 0.28, 32.05], [5.47, 13.98, 30.46], [8.06, 14.9, 53.75], [9.03, 12.16, 52.14], [7.25, 13.07, 50.92], [9.83, 13.98, 50.92], [8.06, 14.89, 49.71], [9.03, 12.15, 48.11], [8.06, 14.89, 44.91], [9.02, 12.15, 43.31], [7.25, 13.07, 42.08], [9.84, 13.98, 42.09], [8.06, 14.89, 40.86], [9.03, 12.15, 39.26], [8.06, 14.89, 36.06], [9.03, 12.16, 34.47], [7.24, 13.07, 33.27], [9.84, 14.01, 33.27], [8.05, 14.93, 32.06], [9.08, 12.14, 30.6], [3.21, 3.93, 53.75], [4.18, 1.19, 52.14], [2.41, 2.11, 50.92], [4.99, 3.02, 50.92], [3.21, 3.93, 49.71], [4.18, 1.19, 48.11], [3.21, 3.93, 44.91], [4.18, 1.19, 43.31], [2.4, 2.11, 42.08], [4.99, 3.01, 42.09], [3.21, 3.93, 40.86], [4.18, 1.19, 39.26], [3.21, 3.93, 36.06], [4.17, 1.19, 34.5], [2.4, 2.1, 33.27], [4.97, 3.02, 33.29], [3.23, 3.93, 32.07], [4.15, 1.2, 30.41], [6.77, 2.11, 53.75], [10.64, 15.81, 52.14], [5.96, 0.28, 50.92], [8.54, 1.19, 50.92], [6.77, 2.1, 49.71], [10.64, 15.81, 48.11], [6.76, 2.1, 44.91], [10.64, 15.81, 43.31], [5.96, 0.28, 42.08], [8.55, 1.19, 42.09], [6.77, 2.1, 40.86], [10.64, 15.81, 39.26], [6.76, 2.1, 36.06], [10.64, 15.82, 34.5], [5.95, 0.28, 33.27], [8.52, 1.18, 33.27], [6.71, 2.11, 32.06], [10.63, 15.82, 30.39]], "relaxed_positions_A": [[3.47, 3.19, 6.73], [1.59, 1.89, 7.02], [2.06, 4.57, 7.33], [1.92, 7.92, 7.41], [7.67, 3.58, 7.54], [2.67, 0.12, 7.88], [6.58, 5.4, 7.92], [4.86, 4.26, 8.07], [3.65, 1.93, 8.52], [5.26, 7.29, 8.79], [0.71, 3.27, 8.53], [2.71, 6.47, 8.65], [5.87, 1.79, 9.01], [9.35, 5.91, 9.17], [11.61, 16.38, 10.04], [8.2, 16.44, 10.11], [6.92, 5.02, 10.01], [1.66, 0.06, 9.94], [8.1, 1.47, 10.05], [5.29, 2.65, 10.88], [8.62, 6.06, 11.1], [5.06, 4.82, 11.18], [2.81, 2.0, 11.41], [5.4, 7.44, 11.46], [9.33, 4.08, 11.68], [2.28, 6.17, 11.92], [2.86, 8.16, 12.22], [7.97, 2.69, 12.43], [3.64, 0.46, 12.57], [6.44, 4.75, 12.76], [3.53, 3.5, 12.81], [1.15, 1.62, 12.86], [6.73, 7.75, 13.57], [2.15, 4.82, 13.66], [4.05, 5.73, 14.36], [7.94, 0.39, 14.42], [8.14, 3.54, 14.47], [2.13, 7.7, 14.66], [5.69, 4.3, 14.8], [3.83, 1.31, 15.01], [2.13, 0.14, 15.33], [6.55, 6.06, 15.52], [2.36, 3.33, 15.83], [3.83, 7.39, 15.83], [8.68, 2.27, 16.03], [8.68, 6.02, 16.15], [6.55, 1.7, 16.31], [2.91, 4.11, 17.18], [8.19, 4.11, 17.18], [4.05, 0.87, 17.18], [4.56, 4.11, 17.18], [2.36, 5.67, 17.18], [8.14, 6.74, 18.04], [5.69, 1.96, 18.2], [2.15, 0.71, 18.32], [5.69, 6.07, 18.52], [2.36, 3.33, 18.52], [3.53, 8.19, 18.83], [8.14, 2.05, 19.02], [8.68, 4.04, 19.34], [2.15, 6.8, 19.55], [6.55, 4.57, 19.69], [3.53, 0.64, 19.88], [6.44, 7.62, 19.93], [4.05, 5.73, 19.99], [3.83, 3.64, 20.69], [7.97, 0.71, 20.78], [1.15, 1.62, 21.49], [2.13, 4.5, 21.54], [2.33, 7.65, 21.59], [7.94, 3.58, 21.78], [2.78, 0.19, 21.92], [6.73, 5.42, 22.13], [5.06, 4.2, 22.43], [3.64, 1.94, 22.68], [5.22, 7.54, 22.89], [0.94, 3.31, 22.93], [2.86, 6.37, 23.17], [5.74, 1.94, 23.24], [9.45, 5.88, 23.45], [11.58, 16.4, 24.3], [2.41, 8.2, 24.35], [6.96, 4.99, 24.25], [4.51, 16.35, 24.32], [8.23, 1.58, 24.39], [5.38, 2.57, 25.18], [8.46, 6.13, 25.31], [5.24, 4.7, 25.74], [2.87, 1.74, 25.81], [5.12, 7.41, 25.57], [9.33, 4.04, 25.75], [2.41, 6.01, 26.18], [2.9, 8.0, 26.42], [7.98, 2.51, 26.45], [3.71, 0.17, 26.8], [6.89, 4.42, 26.96], [3.65, 3.47, 27.04], [1.28, 2.1, 27.3], [1.85, 4.36, 27.53], [9.28, 11.42, 6.73], [7.41, 10.11, 7.02], [7.87, 12.79, 7.33], [7.73, 16.15, 7.41], [4.76, 11.8, 7.54], [8.48, 8.34, 7.88], [3.68, 13.62, 7.92], [10.67, 12.48, 8.07], [9.46, 10.15, 8.52], [11.08, 15.51, 8.79], [6.52, 11.5, 8.53], [8.53, 14.69, 8.65], [2.96, 10.01, 9.01], [6.45, 14.14, 9.17], [5.8, 8.16, 10.04], [2.39, 8.22, 10.11], [4.01, 13.24, 10.01], [7.47, 8.29, 9.94], [5.19, 9.69, 10.05], [2.38, 10.87, 10.88], [5.72, 14.28, 11.1], [10.87, 13.04, 11.18], [8.62, 10.22, 11.41], [11.21, 15.66, 11.46], [6.43, 12.3, 11.68], [8.09, 14.39, 11.92], [8.68, 16.38, 12.22], [5.06, 10.91, 12.43], [9.45, 8.68, 12.57], [3.53, 12.97, 12.76], [9.35, 11.73, 12.81], [6.96, 9.84, 12.86], [3.83, 15.97, 13.57], [7.97, 13.04, 13.66], [9.87, 13.96, 14.36], [5.03, 8.61, 14.42], [5.24, 11.77, 14.47], [7.94, 15.92, 14.66], [2.78, 12.52, 14.8], [9.64, 9.53, 15.01], [7.94, 8.36, 15.33], [3.64, 14.28, 15.52], [8.17, 11.56, 15.83], [9.64, 15.61, 15.83], [5.77, 10.49, 16.03], [5.77, 14.24, 16.15], [3.64, 9.92, 16.31], [8.72, 12.33, 17.18], [5.28, 12.33, 17.18], [9.87, 9.09, 17.18], [10.37, 12.33, 17.18], [8.17, 13.89, 17.18], [5.24, 14.96, 18.04], [2.78, 10.19, 18.2], [7.97, 8.94, 18.32], [2.78, 14.29, 18.52], [8.17, 11.56, 18.52], [9.35, 16.41, 18.83], [5.24, 10.27, 19.02], [5.77, 12.27, 19.34], [7.97, 15.02, 19.55], [3.64, 12.79, 19.69], [9.35, 8.86, 19.88], [3.53, 15.84, 19.93], [9.87, 13.96, 19.99], [9.64, 11.86, 20.69], [5.06, 8.93, 20.78], [6.96, 9.84, 21.49], [7.94, 12.72, 21.54], [8.14, 15.88, 21.59], [5.03, 11.81, 21.78], [8.6, 8.41, 21.92], [3.83, 13.64, 22.13], [10.87, 12.42, 22.43], [9.44, 10.16, 22.69], [11.04, 15.77, 22.89], [6.75, 11.52, 22.94], [8.66, 14.59, 23.17], [2.81, 10.16, 23.25], [6.53, 14.12, 23.44], [5.77, 8.18, 24.3], [8.24, 16.43, 24.33], [4.03, 13.22, 24.25], [7.41, 8.1, 24.3], [5.33, 9.79, 24.37], [2.41, 10.8, 25.19], [5.54, 14.37, 25.3], [2.31, 12.93, 25.75], [8.68, 9.98, 25.86], [10.94, 15.63, 25.58], [6.4, 12.26, 25.73], [8.23, 14.23, 26.14], [8.71, 16.23, 26.4], [5.05, 10.75, 26.46], [9.54, 8.44, 26.88], [3.95, 12.63, 26.99], [9.41, 11.72, 27.03], [7.05, 10.4, 27.38], [7.61, 12.63, 27.52], [8.38, 5.77, 53.77], [0.63, 3.02, 52.16], [7.57, 3.94, 50.94], [1.43, 4.85, 50.94], [8.38, 5.76, 49.72], [0.63, 3.02, 48.12], [8.37, 5.76, 44.92], [0.62, 3.02, 43.32], [7.57, 3.94, 42.1], [1.44, 4.85, 42.1], [8.38, 5.76, 40.87], [0.63, 3.02, 39.28], [8.37, 5.76, 36.08], [0.61, 3.02, 34.46], [7.54, 3.94, 33.28], [1.43, 4.86, 33.27], [8.35, 5.78, 32.06], [0.57, 3.01, 30.59], [9.99, 9.42, 53.77], [2.24, 6.68, 52.16], [9.19, 7.59, 50.94], [3.05, 8.5, 50.94], [9.99, 9.42, 49.72], [2.24, 6.67, 48.12], [9.99, 9.42, 44.92], [2.24, 6.68, 43.32], [9.18, 7.59, 42.1], [3.05, 8.5, 42.1], [9.99, 9.42, 40.87], [2.24, 6.67, 39.28], [9.99, 9.42, 36.08], [2.24, 6.67, 34.49], [9.19, 7.58, 33.27], [3.06, 8.5, 33.26], [10.0, 9.4, 32.06], [2.24, 6.69, 30.45], [4.83, 7.59, 53.77], [5.79, 4.85, 52.16], [4.02, 5.76, 50.94], [6.6, 6.68, 50.94], [4.83, 7.59, 49.72], [5.79, 4.85, 48.12], [4.82, 7.59, 44.92], [5.79, 4.85, 43.32], [4.01, 5.76, 42.1], [6.6, 6.67, 42.1], [4.83, 7.59, 40.87], [5.79, 4.85, 39.28], [4.82, 7.59, 36.08], [5.79, 4.85, 34.49], [4.01, 5.77, 33.27], [6.59, 6.68, 33.28], [4.85, 7.59, 32.04], [5.77, 4.85, 30.43], [2.89, 13.07, 53.77], [3.86, 10.33, 52.16], [2.08, 11.25, 50.94], [4.66, 12.16, 50.94], [2.89, 13.07, 49.72], [3.86, 10.33, 48.12], [2.88, 13.07, 44.92], [3.85, 10.33, 43.32], [2.08, 11.25, 42.1], [4.67, 12.15, 42.1], [2.89, 13.07, 40.87], [3.86, 10.33, 39.28], [2.88, 13.07, 36.08], [3.86, 10.32, 34.5], [2.1, 11.23, 33.28], [4.67, 12.15, 33.27], [2.92, 13.08, 32.07], [3.86, 10.33, 30.4], [6.44, 11.25, 53.77], [7.41, 8.51, 52.16], [5.63, 9.42, 50.94], [8.22, 10.33, 50.94], [6.44, 11.24, 49.72], [7.41, 8.5, 48.12], [6.44, 11.24, 44.92], [7.41, 8.5, 43.32], [5.63, 9.42, 42.1], [8.22, 10.33, 42.1], [6.44, 11.24, 40.87], [7.41, 8.5, 39.28], [6.44, 11.24, 36.08], [7.41, 8.5, 34.48], [5.62, 9.41, 33.27], [8.22, 10.32, 33.28], [6.43, 11.22, 32.06], [7.42, 8.5, 30.44], [1.6, 0.28, 53.77], [5.47, 13.99, 52.16], [3.69, 14.9, 50.94], [6.28, 15.81, 50.94], [1.6, 0.28, 49.72], [5.47, 13.98, 48.12], [1.59, 0.28, 44.92], [5.47, 13.98, 43.32], [3.69, 14.9, 42.1], [6.28, 15.81, 42.1], [1.6, 0.28, 40.87], [5.47, 13.98, 39.28], [1.59, 0.28, 36.08], [5.47, 13.98, 34.49], [3.7, 14.9, 33.27], [6.27, 15.82, 33.28], [1.59, 0.27, 32.04], [5.48, 13.99, 30.46], [8.06, 14.9, 53.77], [9.02, 12.16, 52.16], [7.25, 13.07, 50.94], [9.83, 13.99, 50.94], [8.06, 14.9, 49.72], [9.02, 12.16, 48.12], [8.05, 14.9, 44.92], [9.02, 12.16, 43.32], [7.24, 13.07, 42.1], [9.83, 13.98, 42.1], [8.06, 14.9, 40.87], [9.02, 12.16, 39.28], [8.05, 14.9, 36.08], [9.03, 12.16, 34.47], [7.24, 13.07, 33.28], [9.84, 14.01, 33.28], [8.05, 14.92, 32.07], [9.07, 12.14, 30.61], [3.21, 3.94, 53.77], [4.18, 1.2, 52.16], [2.4, 2.11, 50.94], [4.99, 3.02, 50.94], [3.21, 3.93, 49.72], [4.18, 1.19, 48.12], [3.21, 3.93, 44.92], [4.18, 1.19, 43.32], [2.4, 2.11, 42.1], [4.99, 3.02, 42.1], [3.21, 3.93, 40.87], [4.18, 1.19, 39.28], [3.21, 3.93, 36.08], [4.17, 1.19, 34.5], [2.4, 2.1, 33.28], [4.97, 3.02, 33.29], [3.22, 3.93, 32.07], [4.15, 1.21, 30.42], [6.76, 2.11, 53.77], [10.64, 15.81, 52.16], [5.96, 0.28, 50.94], [8.54, 1.2, 50.94], [6.76, 2.11, 49.72], [10.64, 15.81, 48.12], [6.76, 2.11, 44.92], [10.64, 15.81, 43.32], [5.95, 0.28, 42.1], [8.54, 1.19, 42.1], [6.76, 2.11, 40.87], [10.64, 15.81, 39.28], [6.76, 2.11, 36.08], [10.64, 15.82, 34.5], [5.94, 0.28, 33.28], [8.52, 1.17, 33.27], [6.71, 2.1, 32.07], [10.62, 15.8, 30.39]], "largest_force_eV_per_A": 0.035}, "notes_on_the_results": {"warnings": ["Bi₁₂SiO₂₀'s bare levels, and so the dipole, are those of its partly filled plane, and may be far from a real surface's. So may the line-up, where the crystals hardly bond.", "The comparison with measurements had no search of the whole zone, and took every spin–orbit shift from r²SCAN, so it doesn't test how the edges of Bi₁₂SiO₂₀ are found here."]}, "run_times": ["structure search with the learned potential PET-MAD and D3 (360 atoms): 1,025 s on 16 vCPUs (AMD EPYC).", "r²SCAN+rVV10 potentials and edges of a bulk crystal in our DFT code, 2 runs (6 to 33 atoms): 4 to 11 s each on 16 vCPUs (AMD EPYC).", "HSE06 band edges of a bulk crystal in our DFT code (33 atoms): 18 s on 60 vCPUs (AMD EPYC).", "HSE06 band edges of a bulk crystal in our DFT code (6 atoms): 10 s on 16 vCPUs (AMD EPYC).", "r²SCAN+rVV10 relaxation of a slab in our DFT code (360 atoms): 1,053 s on 60 vCPUs (AMD EPYC).", "r²SCAN+rVV10 single point of a slab in our DFT code (360 atoms): 1,061 s on 60 vCPUs (AMD EPYC).", "r²SCAN+rVV10 relaxation of a slab in our DFT code, 2 runs (162 to 198 atoms): 142 to 443 s each on 16 vCPUs (Intel Xeon).", "r²SCAN+rVV10 single point of a slab in our DFT code, 2 runs (162 to 198 atoms): 348 to 361 s each on 16 vCPUs (Intel Xeon).", "HSE06 band edges of Bi₁₂SiO₂₀, at listed points and over the zone, in our DFT code (33 atoms): 38 s on 16 vCPUs (AMD EPYC).", "HSE06 band edges of Bi₁₂SiO₂₀ over the zone, without and with spin–orbit coupling, each started from r²SCAN, in our DFT code (33 atoms): 369 s on 16 vCPUs (Intel Xeon).", "HSE06 band edges of CaHI, at listed points and over the zone, in our DFT code (6 atoms): 13 s on 16 vCPUs (AMD EPYC)."]}